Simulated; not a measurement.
{"title": "Ordered monolayers of R–SiMe₂(NMe₂) (R = 11-aminoundecyl) on hydroxylated α-Al₂O₃(0001), with 15.3 bridging OH per nm²", "method": "Plane-wave PAW DFT in VASP 6.6.1, at 0 K with no vibrations. rev-vdW-DF2 relaxed the structures, and r²SCAN+rVV10, optB88-vdW and BEEF-vdW are single points on those. The three vdW-DFs use VASP's recommended PAW datasets at 500 eV, and r²SCAN+rVV10 harder ones at 600 eV. The single points have real-space projectors, a dipole correction and on a metal a finer mesh of k-points than the relaxations. Smearing is Gaussian, of 0.15 eV on a metal and otherwise 0.03, and energies are extrapolated to none. At each density, rigid molecules with extended chains were packed from random starts, the learned potential PET-MAD-S with D3 relaxed and varied the best of those, and DFT relaxed the lowest few. The free molecule is the lowest of up to four conformers, with its chain extended.", "known_errors": "This kind of calculation missed our marks against measured monolayers, each of which was compared at its measured density, or else at the one with the lowest energy per molecule. For 33 layers the change of work function was off by 0.5 to 0.6 eV (69 to 87%, by the functional), mostly too negative, which is about as poor as guessing one value. Only 8 of those were measured from a clean face, and there rev-vdW-DF2 was off by 0.4 eV (56%). The tilts of 22 were off by 23° (109%), mostly too large. The thicknesses of 13 were off by 18%, and the densities of 18 by 19%, both mostly too small. The energies are unchecked. A second, harder search of 55 random layers found a packing over 0.1 eV lower for 3 of them, by up to 0.3 eV (16%). It moved their changes of work function, which depend strongly on the packing, by about 0.14 eV (12%) on average, and by up to 1.6 eV. Finer k-points moved 16 layers' energies by at most 0.02 eV (0.3% on average). The layer is a perfect crystal with at most three molecules in its cell, on a flat face. So small a cell can space the heads unevenly, which overstates a layer's crowding. A real layer has disordered chains, domains and pinholes, and may rebuild the face, as thiolates do on Cu, Ag and Au by binding adatoms. The search started from the stated form of the head, with acidic protons free to move, so another form may be lower. No barrier to forming the layer, or to its falling apart, was calculated. The energies leave out the entropy that a gas loses on binding, and any solvent, so they don't by themselves say which density forms. ", "face": {"name": "hydroxylated α-Al₂O₃(0001), with 15.3 bridging OH per nm²", "made": "The slab was cut from the bulk crystal, with 4 Al–O₃–Al layers, of which the lowest is held. Each outer Al was replaced by three H. Its back is bare and relaxed. It keeps the lattice constants of r²SCAN+rVV10, and was relaxed again in each layer's own cell."}, "molecule": {"formula": "C₁₅H₃₆N₂Si", "smiles": "CN(C)[Si](C)(C)CCCCCCCCCCCN", "R": "11-aminoundecyl"}, "equation": "O–H* + R–SiMe₂(NMe₂) → O–SiMe₂R* + HNMe₂", "notation": "* marks what is on the face, and a negative energy is downhill from the clean face and the gas. A tilt is from the face's normal, and the thickness runs from the clean face's highest atom to each molecule's highest, both other than H, and is averaged over the cell's molecules. The change of work function is that of the vacuum level over the face, against that under the slab. It leaves out band bending.", "layers": [{"molecules_per_nm²": 3.41, "area_per_molecule_Å²": 29.3, "molecules_in_the_cell": 2, "k_points": "3×3", "energy_of_the_equation_per_molecule_eV": {"rev-vdW-DF2": -0.18, "r²SCAN+rVV10": -0.24, "optB88-vdW": -0.64, "BEEF-vdW": 0.39}, "energy_per_area_in_rev-vdW-DF2_eV_per_nm²": -0.6, "change_of_work_function_eV": {"rev-vdW-DF2": 0.62, "r²SCAN+rVV10": 0.67, "optB88-vdW": 0.63, "BEEF-vdW": 0.65}, "tilt_of_each_tail_degrees": [46, 45], "thickness_Å": 13.2, "gauche_bonds_within_the_cell's_tails": 0, "each_molecule's_bonds_to_the_face_Å": ["Si–O 1.68", "Si–O 1.67"], "packings_relaxed_with_the_potential": 80, "DFT's_other_packings_above_it_eV_per_molecule": [0.01, 0.04]}, {"molecules_per_nm²": 2.56, "area_per_molecule_Å²": 39.1, "molecules_in_the_cell": 2, "k_points": "2×2", "energy_of_the_equation_per_molecule_eV": {"rev-vdW-DF2": -1.01, "r²SCAN+rVV10": -1.05, "optB88-vdW": -1.49, "BEEF-vdW": -0.66}, "energy_per_area_in_rev-vdW-DF2_eV_per_nm²": -2.6, "change_of_work_function_eV": {"rev-vdW-DF2": 0.49, "r²SCAN+rVV10": 0.54, "optB88-vdW": 0.5, "BEEF-vdW": 0.52}, "tilt_of_each_tail_degrees": [55, 60], "thickness_Å": 10.4, "gauche_bonds_within_the_cell's_tails": 0, "each_molecule's_bonds_to_the_face_Å": ["Si–O 1.68", "Si–O 1.68"], "packings_relaxed_with_the_potential": 80, "DFT's_other_packings_above_it_eV_per_molecule": [0.02, 0.02]}, {"molecules_per_nm²": 2.04, "area_per_molecule_Å²": 48.9, "molecules_in_the_cell": 2, "k_points": "2×2", "energy_of_the_equation_per_molecule_eV": {"rev-vdW-DF2": -1.09, "r²SCAN+rVV10": -1.17, "optB88-vdW": -1.55, "BEEF-vdW": -0.68}, "energy_per_area_in_rev-vdW-DF2_eV_per_nm²": -2.2, "change_of_work_function_eV": {"rev-vdW-DF2": 0.08, "r²SCAN+rVV10": 0.12, "optB88-vdW": 0.09, "BEEF-vdW": 0.11}, "tilt_of_each_tail_degrees": [60, 60], "thickness_Å": 9.5, "gauche_bonds_within_the_cell's_tails": 0, "each_molecule's_bonds_to_the_face_Å": ["Si–O 1.67", "Si–O 1.67"], "packings_relaxed_with_the_potential": 80, "DFT's_other_packings_above_it_eV_per_molecule": [0.02, 0.03]}], "between_the_densities": {"molecules_per_nm²_with_the_lowest_energy_per_molecule": {"rev-vdW-DF2": 2.04, "r²SCAN+rVV10": 2.04, "optB88-vdW": 2.04, "BEEF-vdW": 2.04}, "one_density_is_within_0.05_eV_of_the_lowest_in_every_method": true, "energy_of_each_added_molecule_eV": {"from 2.04 to 2.56 per nm²": {"rev-vdW-DF2": -0.7, "r²SCAN+rVV10": -0.6, "optB88-vdW": -1.3, "BEEF-vdW": -0.6}, "from 2.56 to 3.41 per nm²": {"rev-vdW-DF2": 2.3, "r²SCAN+rVV10": 2.2, "optB88-vdW": 1.9, "BEEF-vdW": 3.5}}, "note": "An added molecule's energy is a small difference between two layers, which magnifies their errors several times."}, "structure_of_one_layer": {"molecules_per_nm²": 2.56, "cell_Å": [[-8.983, 3.112, 0.0], [-2.695, -7.779, 0.0], [0.0, 0.0, 48.0]], "atoms_Å": ["Al -8.08 -1.56 1.00 held", "O -5.17 -2.52 1.14 held", "O -4.21 -0.10 1.14 held", "O -6.79 -0.49 1.14 held", "Al -7.19 1.04 2.00 held", "Al -5.39 -1.04 2.30", "O -7.47 2.49 3.30", "O -8.30 0.07 3.29", "O -5.78 0.56 3.30", "Al -8.08 -1.56 4.16", "Al -7.18 1.04 4.64", "O -8.69 1.68 5.51", "O -6.96 -0.59 5.49", "O -5.89 2.04 5.53", "Al -5.40 -1.04 6.47", "Al -7.17 -6.21 6.76", "O -5.63 0.45 7.65", "H -5.30 0.29 8.55", "O -6.60 -1.99 7.65", "H -6.57 -1.67 8.56", "O -4.01 -1.67 7.93", "Al -3.59 -3.11 1.00 held", "O -9.66 -0.97 1.14 held", "O -8.71 1.45 1.14 held", "O -2.29 -2.04 1.14 held", "Al -2.69 -0.52 2.00 held", "Al -0.90 -2.59 2.30", "O -2.98 0.93 3.30", "O -3.81 -1.49 3.30", "O -1.30 -1.01 3.30", "Al -3.58 -3.11 4.19", "Al -2.70 -0.52 4.64", "O -4.22 0.09 5.52", "O -2.51 -2.14 5.53", "O -1.38 0.47 5.48", "Al -9.90 0.52 6.43", "Al -2.66 -7.77 6.78", "O -1.19 -1.07 7.62", "H -1.01 -1.46 8.49", "O -2.04 -3.55 7.63", "H -1.84 -4.52 7.69", "O -8.49 0.02 7.61", "H -7.72 0.63 7.63", "Al -4.49 1.56 1.00 held", "O -4.27 -7.19 1.14 held", "O -3.32 -4.77 1.14 held", "O -5.89 -5.15 1.14 held", "Al -6.29 -3.63 2.00 held", "Al -4.49 -5.70 2.30", "O -6.56 -2.18 3.30", "O -7.41 -4.60 3.29", "O -4.89 -4.10 3.30", "Al -4.49 1.56 4.17", "Al -6.29 -3.62 4.64", "O -7.81 -2.98 5.49", "O -6.08 -5.27 5.47", "O -4.98 -2.62 5.56", "Al -4.49 -5.71 6.39", "Al -3.60 -3.11 6.82", "O -4.79 -4.25 7.60", "H -4.66 -4.54 8.52", "O -5.63 -6.65 7.65", "H -5.41 -7.61 7.66", "O -3.09 -6.20 7.60", "H -3.51 -6.34 8.47", "Al 0.00 0.00 1.00 held", "O -8.76 -5.63 1.14 held", "O -7.81 -3.21 1.14 held", "O -10.38 -3.60 1.14 held", "Al -1.80 -5.19 2.00 held", "Al -8.98 -4.15 2.30", "O -2.08 -3.73 3.30", "O -2.91 -6.16 3.30", "O -9.38 -2.56 3.29", "Al -8.99 3.10 4.18", "Al -1.80 -5.19 4.64", "O -3.33 -4.55 5.48", "O -10.55 -3.72 5.54", "O -9.48 -1.07 5.48", "Al -8.96 -4.13 6.48", "Al -8.11 -1.52 6.73", "O -9.25 -2.61 7.63", "H -8.94 -2.84 8.53", "O -10.19 -5.04 7.87", "O -7.57 -4.66 7.62", "H -6.80 -4.03 7.65", "Si -10.14 -5.02 9.55", "C -11.38 -3.83 10.36", "C -8.53 -4.44 10.32", "C -10.48 -6.74 10.25", "C -10.51 -6.94 11.77", "C -11.05 -8.33 12.11", "C -10.89 -8.80 13.55", "C -11.50 -10.19 13.74", "C -11.19 -10.87 15.06", "C -11.73 -12.30 15.13", "C -11.37 -13.03 16.42", "C -11.84 -14.49 16.43", "C -11.38 -15.28 17.65", "C -11.86 -16.73 17.61", "N -11.27 -17.51 18.71", "H -11.23 -3.92 11.45", "H -11.16 -2.79 10.08", "H -12.45 -4.03 10.17", "H -7.66 -4.99 9.95", "H -8.64 -4.63 11.41", "H -8.32 -3.36 10.22", "H -11.43 -7.11 9.84", "H -9.75 -7.45 9.82", "H -11.13 -6.17 12.27", "H -9.49 -6.82 12.20", "H -12.12 -8.37 11.83", "H -10.55 -9.06 11.45", "H -9.81 -8.84 13.81", "H -11.35 -8.08 14.25", "H -12.60 -10.13 13.60", "H -11.14 -10.84 12.92", "H -11.59 -10.28 15.91", "H -10.09 -10.90 15.21", "H -11.33 -12.88 14.27", "H -12.83 -12.29 15.00", "H -10.27 -13.01 16.56", "H -11.80 -12.49 17.29", "H -12.95 -14.51 16.37", "H -11.47 -14.99 15.51", "H -10.28 -15.27 17.71", "H -11.74 -14.79 18.58", "H -12.97 -16.74 17.60", "H -11.53 -17.19 16.66", "H -11.62 -18.48 18.68", "H -11.56 -17.13 19.61", "Si -3.93 -1.69 9.61", "C -4.19 0.02 10.38", "C -2.25 -2.14 10.32", "C -5.21 -2.82 10.49", "C -4.59 -3.77 11.54", "C -5.58 -4.62 12.33", "C -4.89 -5.79 13.05", "C -5.83 -6.68 13.87", "C -5.19 -8.02 14.22", "C -6.10 -8.99 14.97", "C -5.43 -10.34 15.27", "C -6.33 -11.30 16.05", "C -5.62 -12.62 16.40", "C -6.51 -13.58 17.18", "N -5.77 -14.82 17.49", "H -3.90 -0.13 11.44", "H -3.52 0.78 9.95", "H -5.21 0.43 10.41", "H -1.81 -3.03 9.86", "H -2.36 -2.30 11.40", "H -1.56 -1.29 10.23", "H -5.93 -2.15 11.01", "H -5.81 -3.41 9.78", "H -3.98 -3.20 12.26", "H -3.87 -4.45 11.03", "H -6.13 -3.99 13.05", "H -6.34 -5.04 11.65", "H -4.40 -6.41 12.29", "H -4.08 -5.41 13.70", "H -6.14 -6.16 14.79", "H -6.76 -6.86 13.30", "H -4.27 -7.85 14.81", "H -4.84 -8.51 13.28", "H -7.02 -9.16 14.38", "H -6.42 -8.53 15.92", "H -5.11 -10.81 14.32", "H -4.50 -10.16 15.85", "H -6.67 -10.81 16.98", "H -7.24 -11.51 15.46", "H -5.29 -13.11 15.46", "H -4.71 -12.42 16.98", "H -6.79 -13.12 18.14", "H -7.45 -13.75 16.62", "H -5.54 -15.32 16.62", "H -6.35 -15.46 18.04"]}, "run_times": ["rev-vdW-DF2 relaxation of a molecule in VASP, with the learned potential PET-MAD-S choosing the steps, 4 runs (54 atoms): 467 to 802 s each on 32 vCPUs (AMD EPYC).", "single points of a molecule in VASP, in rev-vdW-DF2, optB88-vdW, BEEF-vdW (54 atoms): 799 s on 32 vCPUs (AMD EPYC).", "single points of a molecule in VASP, in r²SCAN+rVV10 (54 atoms): 510 s on 32 vCPUs (AMD EPYC).", "rev-vdW-DF2 relaxation of a molecule in VASP, with the learned potential PET-MAD-S choosing the steps (10 atoms): 458 s on 8 vCPUs (AMD EPYC).", "single points of a molecule in VASP, in rev-vdW-DF2, optB88-vdW, BEEF-vdW (10 atoms): 708 s on 8 vCPUs (AMD EPYC).", "single points of a molecule in VASP, in r²SCAN+rVV10 (10 atoms): 599 s on 8 vCPUs (AMD EPYC).", "search over packings with the learned potential PET-MAD-S and D3, 3 runs (154 to 198 atoms): 1,375 to 1,985 s each on 32 vCPUs (AMD EPYC, Intel Xeon).", "rev-vdW-DF2 relaxation in VASP, with the learned potential PET-MAD-S choosing the steps, 16 runs (66 to 198 atoms): 590 to 3,007 s each on 32 vCPUs (AMD EPYC, Intel Xeon).", "single points in VASP, in rev-vdW-DF2, optB88-vdW, BEEF-vdW, 6 runs (66 to 198 atoms): 1,014 to 1,675 s each on 32 vCPUs (AMD EPYC, Intel Xeon).", "single points in VASP, in r²SCAN+rVV10, 6 runs (66 to 198 atoms): 911 to 3,266 s each on 32 vCPUs (AMD EPYC, Intel Xeon).", "single points in VASP, in rev-vdW-DF2, with spin, 3 runs (154 to 198 atoms): 871 to 2,584 s each on 32 vCPUs (AMD EPYC)."]}